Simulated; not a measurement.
{"material": "P2₁/c SrNb₂O₆(010) on R-3c PrAlO₃(10-14)", "family": "junctions of semiconductors and insulators", "design": {"substrate": "PrAlO3", "film": "SrNb2O6", "fit": 1}, "method": "One abrupt interface between two stoichiometric slabs in vacuum, at 0 K, with the film strained to the substrate. Indices are on the axes of each space group's standard setting. Each crystal was relaxed beforehand in r²SCAN+rVV10 in VASP. The learned potential PET-MAD ranked its faces and endings, and with D3 chose the arrangement, and but for magnetic metals and some other magnets set the film's thinning and inner displacements and each slab's far face, which DFT holds as they are. r²SCAN+rVV10 in our DFT code (PAW, 480 eV, dipole correction) relaxed up to 6 Å on each side of the interface, and the same atoms of each slab alone, for up to three pairs of endings. The values are those of the pair with the highest work of separation less the cost of its two cuts, which is the potential's less what the bare slabs gain in DFT. Band edges are those of the unstrained bulk crystals in HSE06, plus any spin–orbit shift from r²SCAN in VASP, lined up by the atoms' potentials in each slab's middle, and followed to the interface along any field there.", "check_against_measurements": {"summary": "The valence offsets were compared with published measurements on 103 pairs, whatever face was measured, and the conduction offsets on 40, many of them derived from measured gaps. They were 0.91 and 0.93 eV off (root mean square). Half of the valence offsets were within 0.38 eV, but 19 missed by over 1 eV, and the worst by 3.9 eV. Sorted afterwards, those with a face that is said to be made neutral by a partly filled plane, or with a warning of a field, did no better than predicting no change, and those with a gap of over 6 eV were about 1.2 eV off. The work and the dipole are unchecked. About a fifth of the library was added after this comparison: most of its magnets, ordered alloys and semimetals, every crystal of over 24 atoms, and those with Pr, Nd or a noble gas.", "properties": {"valence offset": {"bar": "missed, with a mean error in a change of 0.92 eV, against a bar of 0.35 and 1.76 for predicting no change", "least_change_taken_as_resolved": "0.95 eV"}, "conduction offset": {"bar": "missed, with a mean error in a change of 0.70 eV, against a bar of 0.35 and 1.42 for predicting no change", "least_change_taken_as_resolved": "0.95 eV"}}}, "warnings": ["The 4f electrons of Pr are held in the core, as for a trivalent atom, by pslibrary's PAW files with an added f projector that was set by agreement with VASP.", "In real PrAlO₃, 4f levels can lie inside this gap, which may then be narrower by over 1 eV, with a higher valence edge, and neither code has them.", "Only those faces of SrNb₂O₆ that have small cells were tried, so it may have one of lower energy.", "Nothing tests how far the two crystals would react in time, or whether this interface could be grown. Other faces, endings or oxygen contents can give very different values."], "caution": "Some of these results are doubtful; see the notes after them.", "substrate": {"formula": "PrAlO3", "space_group": "R-3c", "lattice_lengths_A": [5.335, 5.335, 12.949], "face": "(10-14)", "cells_in_the_ending": 1, "outer_planes_before_relaxing": "O₂, Pr₂Al₂O₂ at 1.2 Å, O₄ at 2.5 Å (the cut goes through a plane of O₄, and leaves it partly filled, with O₂)", "on_the_relaxed_bare_face": "each element's outermost atom lies at a depth of 0.0 Å for O, 1.0 Å for Pr and 1.1 Å for Al", "hse06_gap_eV": 5.44, "r2scan_rvv10_gap_without_spin_orbit_coupling_eV": 4.48, "spin_orbit_coupling_included": true, "bare_ionisation_energy_eV": 7.9, "bare_electron_affinity_eV": 2.45}, "film": {"formula": "SrNb2O6", "space_group": "P2_1/c", "lattice_lengths_A": [7.688, 5.586, 11.003], "face": "(010)", "cells_in_the_ending": 1, "outer_planes_before_relaxing": "O₂, O₃ at 0.4 Å, SrNb₂O at 1.0 Å, SrNb₂O at 1.4 Å", "on_the_relaxed_bare_face": "each element's outermost atom lies at a depth of 0.0 Å for O, 0.9 Å for Nb and 1.1 Å for Sr", "note": "The lattice lengths are the unstrained crystal's, and the bare levels the strained film's.", "hse06_gap_eV": 4.51, "r2scan_rvv10_gap_without_spin_orbit_coupling_eV": 3.51, "spin_orbit_coupling_included": true, "bare_ionisation_energy_eV": 7.8, "bare_electron_affinity_eV": 3.29}, "fit": "1 cell of SrNb₂O₆(010) on 2 of PrAlO₃(10-14), with [100] along [20-2-1], in 80.3 Å² and 266 atoms; the film is strained by −2.1% and −3.1% in the plane and +2.8% along its normal", "values": {"valence_offset_eV": -0.69, "conduction_offset_eV": -1.63, "work_of_separation_J_per_m2": 1.87, "shortest_distance_across_A": 1.83, "interface_dipole_eV": -0.78, "alignment": "staggered (type II), with the lower conduction edge in SrNb₂O₆ and the higher valence edge in PrAlO₃"}, "standard_errors": {}, "definitions": {"valence_offset_eV": "The film's valence edge less the substrate's.", "conduction_offset_eV": "The film's conduction edge less the substrate's.", "work_of_separation_J_per_m2": "The energy to part the interface into two relaxed slabs, with the film still strained.", "shortest_distance_across_A": "The shortest distance between an atom of the substrate and one of the film.", "interface_dipole_eV": "How far joining raises the film's levels against the substrate's, from where a common vacuum level puts them."}, "search": ["the learned potential PET-MAD, with D3's dispersion, relaxed 32 placings, and has a work of separation of 1.99 J/m² for this one", "PrAlO₃ ends, before relaxing and in one cell of its face, in O₂, Pr₂Al₂O₂ at 1.2 Å, O₄ at 2.5 Å (the cut goes through a plane of O₄, and leaves it partly filled, with O₂)", "SrNb₂O₆ ends, before relaxing and in one cell of its face, in O₂, O₃ at 0.4 Å, SrNb₂O at 1.0 Å, SrNb₂O at 1.4 Å", "the potential has no spin, and was given La in place of Pr"], "other_endings": [], "bonding": "shortest distance across 1.83 Å (O–Al, the film's atom first); contacts within 1.17 times their covalent radii and 0.7 Å of both atoms' shortest: O–Al 3.7 per nm² at 1.83–2.17 Å, Nb–O 3.7 per nm² at 1.90–2.21 Å, O–Pr 10.0 per nm² at 2.49–2.92 Å, Sr–O 6.2 per nm² at 2.56–2.87 Å", "structure": {"cell_A": [[0.0, 7.522, 0.0], [-10.669, 0.0, 0.0], [0.0, 0.0, 51.84]], "symbols": "O O Pr Pr Al Al O O O O O O Pr Pr Al Al O O O O O O Pr Pr Al Al O O O O O O Pr Pr Al Al O O O O O O Pr Pr Al Al O O O O O O Pr Pr Al Al O O O O O O Pr Pr Al Al O O O O O O Pr Pr Al Al O O O O O O Pr Pr Al Al O O O O O O Pr Pr Al Al O O O O O O Pr Pr Al Al O O O O O O Pr Pr Al Al O O O O O O Pr Pr Al Al O O O O O O Pr Pr Al Al O O O O O O O O O Sr Nb O Nb Nb O Nb Sr O O O O O O O O O O Sr Nb O Nb Nb O Nb Sr O O O O O O O O O O Sr Nb O Nb Nb O Nb Sr O O O O O O O O O O Sr Nb O Nb Nb O Nb Sr O O O O O O O O O O Sr Nb O Nb Nb O Nb Sr O O O O O O O O O O Sr Nb O Nb Nb O Nb Sr O O O O O O O O O O Sr Nb O Nb Nb O Nb Sr O O O O O", "substrate_atoms": 140, "positions_from_the_learned_potential_A": [[-3.66, 3.67, 6.71], [-1.68, 7.43, 6.71], [-2.68, 1.77, 7.66], [-2.66, 5.53, 7.66], [-5.55, 7.42, 7.8], [-5.12, 3.66, 7.8], [-5.29, 1.77, 7.68], [-0.04, 5.53, 7.68], [-1.43, 3.61, 8.82], [-3.9, 7.37, 8.83], [-1.19, 7.47, 9.31], [-4.14, 3.7, 9.31], [-5.35, 5.53, 10.42], [-5.33, 1.77, 10.42], [-2.66, 3.66, 10.4], [-2.67, 7.42, 10.4], [-2.57, 5.54, 10.4], [-2.76, 1.78, 10.4], [-4.12, 7.33, 11.61], [-1.21, 3.57, 11.61], [-3.87, 3.77, 11.89], [-1.46, 0.01, 11.89], [-2.67, 1.79, 13.08], [-2.67, 5.55, 13.08], [-5.33, 7.43, 13.08], [-5.33, 3.67, 13.08], [-5.11, 1.79, 13.08], [-0.22, 5.55, 13.08], [-1.44, 3.52, 14.3], [-3.89, 7.29, 14.3], [-1.22, 0.08, 14.52], [-4.11, 3.84, 14.52], [-5.33, 5.57, 15.74], [-5.33, 1.81, 15.74], [-2.67, 3.69, 15.74], [-2.67, 7.45, 15.74], [-2.45, 5.57, 15.74], [-2.89, 1.81, 15.74], [-4.11, 7.31, 16.95], [-1.22, 3.55, 16.95], [-3.89, 3.86, 17.17], [-1.44, 0.1, 17.17], [-2.67, 1.83, 18.39], [-2.67, 5.6, 18.39], [-5.33, 7.48, 18.39], [-5.33, 3.72, 18.39], [-5.11, 1.83, 18.39], [-0.22, 5.6, 18.39], [-1.41, 3.59, 19.65], [-3.9, 7.36, 19.6], [-1.25, 0.08, 19.79], [-4.1, 3.83, 19.82], [-5.33, 5.58, 21.06], [-5.34, 1.88, 21.07], [-2.68, 3.73, 21.1], [-2.66, 7.48, 21.03], [-2.54, 5.59, 21.03], [-2.83, 1.85, 21.07], [-4.06, 7.37, 22.26], [-1.32, 3.64, 22.37], [-3.93, 3.84, 22.55], [-1.43, 0.04, 22.43], [-2.65, 1.84, 23.8], [-2.62, 5.69, 23.81], [-5.22, 7.49, 23.61], [-0.02, 3.72, 23.73], [-5.24, 1.84, 23.71], [-0.1, 5.6, 23.6], [-1.34, 3.65, 25.1], [-4.13, 7.47, 25.02], [-9.0, 3.67, 6.71], [-7.01, 7.43, 6.71], [-8.01, 1.77, 7.66], [-7.99, 5.53, 7.66], [-0.21, 7.42, 7.8], [-10.46, 3.66, 7.8], [-10.63, 1.77, 7.68], [-5.37, 5.53, 7.68], [-6.77, 3.61, 8.82], [-9.24, 7.37, 8.83], [-6.53, 7.47, 9.31], [-9.48, 3.7, 9.31], [-0.01, 5.53, 10.42], [-10.66, 1.77, 10.42], [-8.0, 3.66, 10.4], [-8.01, 7.42, 10.4], [-7.9, 5.54, 10.4], [-8.1, 1.78, 10.4], [-9.46, 7.33, 11.61], [-6.55, 3.57, 11.61], [-9.21, 3.77, 11.89], [-6.8, 0.01, 11.89], [-8.0, 1.79, 13.08], [-8.0, 5.55, 13.08], [-10.67, 7.43, 13.08], [-10.67, 3.67, 13.08], [-10.45, 1.79, 13.08], [-5.56, 5.55, 13.08], [-6.78, 3.52, 14.3], [-9.23, 7.29, 14.3], [-6.56, 0.08, 14.52], [-9.45, 3.84, 14.52], [-10.67, 5.57, 15.74], [-10.67, 1.81, 15.74], [-8.0, 3.69, 15.74], [-8.0, 7.45, 15.74], [-7.78, 5.57, 15.74], [-8.22, 1.81, 15.74], [-9.45, 7.31, 16.95], [-6.56, 3.55, 16.95], [-9.23, 3.86, 17.17], [-6.78, 0.1, 17.17], [-8.0, 1.83, 18.39], [-8.0, 5.6, 18.39], [-10.67, 7.48, 18.39], [-10.67, 3.72, 18.39], [-10.45, 1.83, 18.39], [-5.56, 5.6, 18.39], [-6.75, 3.6, 19.61], [-9.23, 7.36, 19.6], [-6.55, 0.08, 19.84], [-9.41, 3.84, 19.77], [-0.02, 5.6, 21.07], [-0.01, 1.86, 21.08], [-8.01, 3.72, 21.02], [-8.0, 7.48, 21.05], [-7.84, 5.61, 21.02], [-8.11, 1.84, 21.03], [-9.42, 7.39, 22.23], [-6.59, 3.66, 22.27], [-9.28, 3.79, 22.4], [-6.78, 0.05, 22.6], [-8.07, 1.92, 23.71], [-8.05, 5.54, 23.67], [-10.62, 7.49, 23.67], [-5.37, 3.74, 23.76], [-10.58, 1.85, 23.58], [-5.5, 5.64, 23.77], [-6.76, 3.61, 24.92], [-9.11, 7.45, 24.82], [-9.57, 7.26, 45.13], [-9.57, 3.75, 45.13], [-0.89, 1.74, 44.9], [-6.5, 7.35, 44.59], [-6.5, 3.65, 44.59], [-4.39, 1.74, 43.97], [-0.7, 7.43, 44.19], [-8.42, 1.74, 43.6], [-0.7, 3.58, 44.19], [-8.17, 3.62, 43.89], [-1.02, 5.51, 44.55], [-8.17, 7.38, 43.89], [-5.09, 5.5, 43.56], [-2.47, 3.37, 43.39], [-2.46, 0.12, 43.38], [-8.29, 5.5, 43.29], [-10.42, 3.5, 42.65], [-10.42, 7.51, 42.65], [-4.88, 0.15, 42.29], [-4.89, 3.33, 42.28], [-3.15, 5.5, 41.96], [-7.73, 0.07, 41.76], [-7.73, 3.42, 41.76], [-9.91, 5.5, 41.23], [-2.91, 7.33, 41.32], [-6.04, 5.5, 41.19], [-2.91, 3.68, 41.32], [-6.11, 3.59, 40.86], [-2.82, 1.74, 41.16], [-6.11, 7.43, 40.87], [-9.5, 1.75, 40.97], [-1.37, 4.02, 40.32], [-1.37, 6.98, 40.31], [-5.96, 1.74, 40.21], [-4.14, 3.86, 39.87], [-4.14, 7.15, 39.87], [-9.53, 7.11, 39.44], [-9.52, 3.9, 39.43], [-0.56, 1.75, 39.05], [-6.71, 6.98, 38.98], [-6.7, 4.0, 38.96], [-4.14, 1.74, 38.41], [-0.73, 7.47, 38.39], [-8.24, 1.74, 38.36], [-0.73, 3.63, 38.39], [-8.28, 3.62, 38.02], [-0.77, 5.51, 38.04], [-8.29, 7.3, 38.01], [-4.87, 5.5, 37.99], [-2.31, 3.25, 37.44], [-2.3, 0.27, 37.42], [-8.45, 5.51, 37.35], [-10.16, 3.35, 36.97], [-10.15, 0.14, 36.97], [-4.82, 0.14, 36.56], [-4.82, 3.34, 36.56], [-3.12, 5.5, 36.18], [-7.64, 0.27, 36.11], [-7.65, 3.25, 36.09], [-10.21, 5.51, 35.54], [-2.95, 7.28, 35.52], [-6.11, 5.51, 35.5], [-2.94, 3.6, 35.51], [-6.07, 3.64, 35.15], [-2.91, 1.74, 35.17], [-6.06, 7.48, 35.14], [-9.48, 1.75, 35.12], [-1.37, 4.0, 34.57], [-1.38, 6.98, 34.55], [-5.9, 1.75, 34.48], [-4.19, 3.9, 34.1], [-4.19, 7.1, 34.1], [-9.53, 7.11, 33.7], [-9.52, 3.9, 33.69], [-0.56, 1.75, 33.31], [-6.71, 6.98, 33.24], [-6.7, 4.0, 33.22], [-4.14, 1.74, 32.67], [-0.73, 7.47, 32.65], [-8.24, 1.74, 32.62], [-0.73, 3.63, 32.65], [-8.28, 3.62, 32.28], [-0.77, 5.51, 32.3], [-8.29, 7.3, 32.27], [-4.87, 5.5, 32.25], [-2.31, 3.25, 31.7], [-2.3, 0.27, 31.68], [-8.45, 5.51, 31.61], [-10.16, 3.35, 31.23], [-10.15, 0.14, 31.23], [-4.74, 0.08, 30.81], [-4.69, 3.48, 30.71], [-2.8, 5.48, 30.31], [-7.58, 0.36, 30.42], [-7.68, 3.22, 30.34], [-10.34, 5.44, 29.77], [-2.97, 7.32, 29.77], [-6.08, 5.56, 29.67], [-2.91, 3.58, 29.75], [-6.16, 3.63, 29.42], [-2.69, 1.74, 29.57], [-6.1, 7.5, 29.39], [-9.78, 1.72, 29.38], [-1.43, 3.84, 28.42], [-1.35, 7.14, 28.69], [-5.7, 1.82, 28.95], [-3.95, 3.88, 28.1], [-4.14, 7.18, 28.33], [-9.14, 6.95, 28.34], [-9.33, 3.81, 28.0], [-10.5, 0.94, 26.92], [-6.63, 7.42, 27.47], [-6.55, 3.86, 27.57], [-5.2, 1.86, 26.53], [-1.51, 0.26, 26.81], [-7.95, 1.78, 26.39], [-2.36, 3.93, 26.68], [-8.27, 3.74, 26.55], [-2.3, 5.79, 26.54], [-8.51, 7.43, 26.73], [-5.19, 5.68, 26.51], [-3.92, 3.81, 25.34], [-2.56, 1.79, 26.67], [-7.89, 5.68, 26.13], [-9.36, 3.75, 25.0], [-1.31, 0.0, 24.94]], "relaxed_positions_A": [[-3.66, 3.67, 6.71], [-1.68, 7.43, 6.71], [-2.68, 1.77, 7.66], [-2.66, 5.53, 7.66], [-5.55, 7.42, 7.8], [-5.12, 3.66, 7.8], [-5.29, 1.77, 7.68], [-0.04, 5.53, 7.68], [-1.43, 3.61, 8.82], [-3.9, 7.37, 8.83], [-1.19, 7.47, 9.31], [-4.14, 3.7, 9.31], [-5.35, 5.53, 10.42], [-5.33, 1.77, 10.42], [-2.66, 3.66, 10.4], [-2.67, 7.42, 10.4], [-2.57, 5.54, 10.4], [-2.76, 1.78, 10.4], [-4.12, 7.33, 11.61], [-1.21, 3.57, 11.61], [-3.87, 3.77, 11.89], [-1.46, 0.01, 11.89], [-2.67, 1.79, 13.08], [-2.67, 5.55, 13.08], [-5.33, 7.43, 13.08], [-5.33, 3.67, 13.08], [-5.11, 1.79, 13.08], [-0.22, 5.55, 13.08], [-1.44, 3.52, 14.3], [-3.89, 7.29, 14.3], [-1.22, 0.08, 14.52], [-4.11, 3.84, 14.52], [-5.33, 5.57, 15.74], [-5.33, 1.81, 15.74], [-2.67, 3.69, 15.74], [-2.67, 7.45, 15.74], [-2.45, 5.57, 15.74], [-2.89, 1.81, 15.74], [-4.11, 7.31, 16.95], [-1.22, 3.55, 16.95], [-3.89, 3.86, 17.17], [-1.44, 0.1, 17.17], [-2.67, 1.83, 18.39], [-2.67, 5.6, 18.39], [-5.33, 7.48, 18.39], [-5.33, 3.72, 18.39], [-5.11, 1.83, 18.39], [-0.22, 5.6, 18.39], [-1.44, 3.57, 19.63], [-3.88, 7.34, 19.59], [-1.23, 0.12, 19.81], [-4.13, 3.86, 19.85], [-5.33, 5.6, 21.04], [-5.34, 1.89, 21.05], [-2.68, 3.74, 21.09], [-2.66, 7.5, 21.02], [-2.49, 5.61, 21.04], [-2.89, 1.86, 21.08], [-4.09, 7.35, 22.23], [-1.28, 3.61, 22.32], [-3.9, 3.91, 22.58], [-1.46, 0.11, 22.44], [-2.65, 1.86, 23.75], [-2.61, 5.72, 23.77], [-5.22, 7.5, 23.59], [-0.02, 3.74, 23.71], [-5.18, 1.87, 23.69], [-0.16, 5.61, 23.57], [-1.38, 3.65, 25.03], [-4.1, 7.46, 24.99], [-9.0, 3.67, 6.71], [-7.01, 7.43, 6.71], [-8.01, 1.77, 7.66], [-7.99, 5.53, 7.66], [-0.21, 7.42, 7.8], [-10.46, 3.66, 7.8], [-10.63, 1.77, 7.68], [-5.37, 5.53, 7.68], [-6.77, 3.61, 8.82], [-9.24, 7.37, 8.83], [-6.53, 7.47, 9.31], [-9.48, 3.7, 9.31], [-0.01, 5.53, 10.42], [-10.66, 1.77, 10.42], [-8.0, 3.66, 10.4], [-8.01, 7.42, 10.4], [-7.9, 5.54, 10.4], [-8.1, 1.78, 10.4], [-9.46, 7.33, 11.61], [-6.55, 3.57, 11.61], [-9.21, 3.77, 11.89], [-6.8, 0.01, 11.89], [-8.0, 1.79, 13.08], [-8.0, 5.55, 13.08], [-10.67, 7.43, 13.08], [-10.67, 3.67, 13.08], [-10.45, 1.79, 13.08], [-5.56, 5.55, 13.08], [-6.78, 3.52, 14.3], [-9.23, 7.29, 14.3], [-6.56, 0.08, 14.52], [-9.45, 3.84, 14.52], [-10.67, 5.57, 15.74], [-10.67, 1.81, 15.74], [-8.0, 3.69, 15.74], [-8.0, 7.45, 15.74], [-7.78, 5.57, 15.74], [-8.22, 1.81, 15.74], [-9.45, 7.31, 16.95], [-6.56, 3.55, 16.95], [-9.23, 3.86, 17.17], [-6.78, 0.1, 17.17], [-8.0, 1.83, 18.39], [-8.0, 5.6, 18.39], [-10.67, 7.48, 18.39], [-10.67, 3.72, 18.39], [-10.45, 1.83, 18.39], [-5.56, 5.6, 18.39], [-6.77, 3.58, 19.6], [-9.21, 7.35, 19.58], [-6.53, 0.11, 19.88], [-9.43, 3.87, 19.8], [-0.02, 5.61, 21.05], [-0.01, 1.87, 21.06], [-8.0, 3.74, 21.01], [-8.01, 7.49, 21.05], [-7.79, 5.62, 21.02], [-8.17, 1.85, 21.05], [-9.45, 7.36, 22.21], [-6.55, 3.65, 22.24], [-9.24, 3.85, 22.42], [-6.81, 0.11, 22.64], [-8.09, 1.95, 23.67], [-8.04, 5.58, 23.65], [-10.63, 7.51, 23.66], [-5.37, 3.76, 23.73], [-10.53, 1.86, 23.54], [-5.54, 5.66, 23.75], [-6.77, 3.63, 24.88], [-9.11, 7.46, 24.79], [-9.56, 7.27, 45.13], [-9.56, 3.76, 45.12], [-0.88, 1.76, 44.89], [-6.49, 7.37, 44.58], [-6.49, 3.66, 44.58], [-4.37, 1.76, 43.96], [-0.69, 7.44, 44.18], [-8.41, 1.76, 43.59], [-0.69, 3.59, 44.18], [-8.16, 3.64, 43.88], [-1.01, 5.52, 44.54], [-8.16, 7.39, 43.88], [-5.08, 5.51, 43.55], [-2.46, 3.39, 43.38], [-2.45, 0.13, 43.37], [-8.28, 5.52, 43.28], [-10.41, 3.51, 42.64], [-10.4, 7.52, 42.64], [-4.87, 0.16, 42.28], [-4.87, 3.35, 42.27], [-3.14, 5.52, 41.95], [-7.72, 0.09, 41.76], [-7.72, 3.43, 41.75], [-9.89, 5.52, 41.22], [-2.9, 7.34, 41.31], [-6.03, 5.52, 41.18], [-2.9, 3.69, 41.31], [-6.1, 3.6, 40.85], [-2.81, 1.76, 41.15], [-6.1, 7.45, 40.86], [-9.49, 1.76, 40.97], [-1.36, 4.04, 40.31], [-1.36, 7.0, 40.3], [-5.94, 1.76, 40.2], [-4.13, 3.87, 39.86], [-4.13, 7.17, 39.86], [-9.52, 7.12, 39.43], [-9.51, 3.92, 39.43], [-0.55, 1.76, 39.04], [-6.7, 6.99, 38.97], [-6.69, 4.02, 38.95], [-4.13, 1.76, 38.4], [-0.72, 7.49, 38.38], [-8.23, 1.75, 38.35], [-0.72, 3.65, 38.38], [-8.27, 3.64, 38.01], [-0.76, 5.53, 38.03], [-8.27, 7.32, 38.01], [-4.86, 5.52, 37.98], [-2.3, 3.26, 37.43], [-2.29, 0.29, 37.41], [-8.44, 5.52, 37.35], [-10.14, 3.36, 36.97], [-10.14, 0.16, 36.96], [-4.8, 0.16, 36.56], [-4.81, 3.36, 36.55], [-3.1, 5.52, 36.17], [-7.62, 0.28, 36.1], [-7.63, 3.26, 36.08], [-10.19, 5.52, 35.53], [-2.94, 7.3, 35.52], [-6.09, 5.53, 35.49], [-2.93, 3.62, 35.5], [-6.06, 3.65, 35.14], [-2.9, 1.75, 35.16], [-6.05, 7.49, 35.13], [-9.46, 1.76, 35.12], [-1.35, 4.02, 34.56], [-1.36, 7.0, 34.54], [-5.88, 1.76, 34.47], [-4.18, 3.92, 34.1], [-4.18, 7.12, 34.09], [-9.52, 7.12, 33.69], [-9.51, 3.92, 33.69], [-0.55, 1.76, 33.3], [-6.7, 6.99, 33.23], [-6.69, 4.02, 33.21], [-4.13, 1.76, 32.66], [-0.72, 7.49, 32.64], [-8.23, 1.75, 32.61], [-0.72, 3.65, 32.64], [-8.27, 3.64, 32.27], [-0.76, 5.53, 32.29], [-8.27, 7.32, 32.27], [-4.86, 5.52, 32.24], [-2.3, 3.26, 31.69], [-2.29, 0.29, 31.67], [-8.44, 5.52, 31.6], [-10.14, 3.36, 31.22], [-10.14, 0.16, 31.22], [-4.74, 0.1, 30.8], [-4.69, 3.51, 30.7], [-2.79, 5.5, 30.31], [-7.57, 0.37, 30.42], [-7.65, 3.23, 30.35], [-10.32, 5.46, 29.74], [-2.97, 7.33, 29.76], [-6.09, 5.58, 29.68], [-2.9, 3.6, 29.72], [-6.14, 3.65, 29.4], [-2.69, 1.76, 29.57], [-6.1, 7.51, 29.37], [-9.85, 1.73, 29.34], [-1.43, 3.86, 28.41], [-1.34, 7.18, 28.69], [-5.7, 1.83, 28.93], [-3.95, 3.91, 28.1], [-4.14, 7.17, 28.32], [-9.13, 6.98, 28.32], [-9.3, 3.8, 27.98], [-10.5, 0.95, 26.89], [-6.63, 7.44, 27.47], [-6.53, 3.88, 27.55], [-5.19, 1.88, 26.51], [-1.52, 0.28, 26.78], [-7.92, 1.79, 26.35], [-2.36, 3.93, 26.64], [-8.26, 3.77, 26.51], [-2.24, 5.8, 26.52], [-8.51, 7.47, 26.7], [-5.2, 5.7, 26.48], [-3.93, 3.86, 25.35], [-2.57, 1.81, 26.67], [-7.87, 5.7, 26.13], [-9.39, 3.79, 25.01], [-1.31, 0.05, 24.91]], "largest_force_eV_per_A": 0.026}, "notes_on_the_results": {"warnings": ["PrAlO₃'s bare levels, and so the dipole, are those of its partly filled plane, and may be far from a real surface's. So may the line-up, where the crystals hardly bond.", "The joined cell has rearranged, moving an atom of O in SrNb₂O₆ by 1.9 Å, and another search could end elsewhere.", "The crystals have begun to react or mix, and the values include that. These atoms have lost at least half of their shortest bonds to their own crystal, and are bonded to the other: 2 O of SrNb₂O₆ (from Nb to Al)."]}, "run_times": ["structure search with the learned potential PET-MAD and D3 (266 atoms): 1,300 s on 16 vCPUs (AMD EPYC).", "r²SCAN+rVV10 potentials and edges of a bulk crystal in our DFT code, 2 runs (10 to 36 atoms): 10 to 17 s each on 16 vCPUs (AMD EPYC).", "HSE06 band edges of a bulk crystal in our DFT code (10 atoms): 59 s on 16 vCPUs (AMD EPYC).", "HSE06 band edges of a bulk crystal in our DFT code (36 atoms): 12 s on 60 vCPUs (AMD EPYC).", "r²SCAN+rVV10 relaxation of a slab in our DFT code, 3 runs (126 to 266 atoms): 141 to 1,268 s each on 16 vCPUs (Intel Xeon).", "r²SCAN+rVV10 single point of a slab in our DFT code, 3 runs (126 to 266 atoms): 85 to 612 s each on 16 vCPUs (Intel Xeon)."]}